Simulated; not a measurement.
{"material": "C2/m Ga₂O₃(100) on C2/c Ba₂ZnO₃(001)", "family": "junctions of semiconductors and insulators", "design": {"substrate": "Ba2ZnO3", "film": "Ga2O3", "fit": 1}, "method": "One abrupt interface between two stoichiometric slabs in vacuum, at 0 K, with the film strained to the substrate. Indices are on the axes of each space group's standard setting. Each crystal was relaxed beforehand in r²SCAN+rVV10 in VASP. The learned potential PET-MAD ranked its faces and endings, and with D3 chose the arrangement, and but for magnetic metals and some other magnets set the film's thinning and inner displacements and each slab's far face, which DFT holds as they are. r²SCAN+rVV10 in our DFT code (PAW, 480 eV, dipole correction) relaxed up to 6 Å on each side of the interface, and the same atoms of each slab alone, for up to three pairs of endings. The values are those of the pair with the highest work of separation less the cost of its two cuts, which is the potential's less what the bare slabs gain in DFT. Band edges are those of the unstrained bulk crystals in HSE06, plus any spin–orbit shift from r²SCAN in VASP, lined up by the atoms' potentials in each slab's middle, and followed to the interface along any field there.", "check_against_measurements": {"summary": "The valence offsets were compared with published measurements on 103 pairs, whatever face was measured, and the conduction offsets on 40, many of them derived from measured gaps. They were 0.91 and 0.93 eV off (root mean square). Half of the valence offsets were within 0.38 eV, but 19 missed by over 1 eV, and the worst by 3.9 eV. Sorted afterwards, those with a face that is said to be made neutral by a partly filled plane, or with a warning of a field, did no better than predicting no change, and those with a gap of over 6 eV were about 1.2 eV off. The work and the dipole are unchecked. About a fifth of the library was added after this comparison: most of its magnets, ordered alloys and semimetals, every crystal of over 24 atoms, and those with Pr, Nd or a noble gas.", "properties": {"valence offset": {"bar": "missed, with a mean error in a change of 0.92 eV, against a bar of 0.35 and 1.76 for predicting no change", "least_change_taken_as_resolved": "0.95 eV"}, "conduction offset": {"bar": "missed, with a mean error in a change of 0.70 eV, against a bar of 0.35 and 1.42 for predicting no change", "least_change_taken_as_resolved": "0.95 eV"}}}, "known_limit": "Our DFT code often warns that a k-mesh, which is shifted off Γ, lacks the crystal's symmetry. For 107 bulk crystals with that warning, the HSE06 gaps were within 0.1 eV of VASP's. Its effect on the slabs is untested.", "warnings": ["Nothing tests how far the two crystals would react in time, or whether this interface could be grown. Other faces, endings or oxygen contents can give very different values."], "substrate": {"formula": "Ba2ZnO3", "space_group": "C2/c", "lattice_lengths_A": [5.803, 11.328, 12.557], "face": "(001)", "cells_in_the_ending": 1, "outer_planes_before_relaxing": "O, Ba at 0.5 Å, BaO at 1.4 Å, Zn at 1.6 Å", "on_the_relaxed_bare_face": "each element's outermost atom lies at a depth of 0.0 Å for O, 0.3 Å for Ba and 1.3 Å for Zn", "hse06_gap_eV": 4.47, "r2scan_rvv10_gap_without_spin_orbit_coupling_eV": 3.44, "spin_orbit_coupling_included": true, "bare_ionisation_energy_eV": 5.2, "bare_electron_affinity_eV": 0.74}, "film": {"formula": "Ga2O3", "space_group": "C2/m", "lattice_lengths_A": [12.235, 3.04, 5.807], "face": "(100)", "cells_in_the_ending": 1, "outer_planes_before_relaxing": "GaO₂, Ga at 1.0 Å, O₂ at 2.1 Å", "on_the_relaxed_bare_face": "each element's outermost atom lies at a depth of 0.0 Å for O and 0.3 Å for Ga", "note": "The lattice lengths are the unstrained crystal's, and the bare levels the strained film's.", "hse06_gap_eV": 4.17, "r2scan_rvv10_gap_without_spin_orbit_coupling_eV": 2.97, "spin_orbit_coupling_included": true, "bare_ionisation_energy_eV": 8.3, "bare_electron_affinity_eV": 4.13}, "fit": "2 cells of Ga₂O₃(100) on 1 of Ba₂ZnO₃(001), with [010] along [100], in 32.9 Å² and 116 atoms; the film is strained by −2.5% and −4.5% in the plane and +4.3% along its normal", "values": {"valence_offset_eV": -0.9, "conduction_offset_eV": -1.2, "work_of_separation_J_per_m2": 1.15, "shortest_distance_across_A": 1.89, "interface_dipole_eV": 2.19, "alignment": "staggered (type II), with the lower conduction edge in Ga₂O₃ and the higher valence edge in Ba₂ZnO₃"}, "standard_errors": {}, "definitions": {"valence_offset_eV": "The film's valence edge less the substrate's.", "conduction_offset_eV": "The film's conduction edge less the substrate's.", "work_of_separation_J_per_m2": "The energy to part the interface into two relaxed slabs, with the film still strained.", "shortest_distance_across_A": "The shortest distance between an atom of the substrate and one of the film.", "interface_dipole_eV": "How far joining raises the film's levels against the substrate's, from where a common vacuum level puts them."}, "search": ["the learned potential PET-MAD, with D3's dispersion, relaxed 32 placings, and has a work of separation of 1.15 J/m² for this one", "Ba₂ZnO₃ ends, before relaxing and in one cell of its face, in O, Ba at 0.5 Å, BaO at 1.4 Å, Zn at 1.6 Å", "Ga₂O₃ ends, before relaxing and in one cell of its face, in GaO₂, Ga at 1.0 Å, O₂ at 2.1 Å"], "other_endings": [], "bonding": "shortest distance across 1.89 Å (Ga–O, the film's atom first); contacts within 1.17 times their covalent radii and 0.7 Å of both atoms' shortest: Ga–O 3.0 per nm² at 1.89 Å, O–Ba 9.1 per nm² at 2.94–3.19 Å, Ga–Ba 3.0 per nm² at 3.03 Å", "structure": {"cell_A": [[5.803, 0.0, 0.0], [2.901, 5.664, 0.0], [0.0, 0.0, 56.0]], "symbols": "O Ba O Ba Zn O O Zn Ba O Ba O O Ba O Ba Zn O O Zn Ba O Ba O O Ba O Ba Zn O O Zn Ba O Ba O O O Ga Ga O O Ga Ga O O O O Ga Ga O O Ga Ga O O O O Ga Ga O O Ga Ga O O O O Ga Ga O O Ga Ga O O O O Ga Ga O O Ga Ga O O O O Ga Ga O O Ga Ga O O O O Ga Ga O O Ga Ga O O O O Ga Ga O O Ga Ga O O", "substrate_atoms": 36, "positions_from_the_learned_potential_A": [[6.51, 4.36, 6.77], [3.18, 4.28, 7.09], [2.92, 1.95, 7.94], [6.13, 2.32, 8.15], [3.25, 0.02, 8.1], [7.81, 5.61, 9.23], [4.86, 4.57, 9.26], [3.6, 5.65, 10.35], [3.59, 2.31, 10.53], [6.76, 1.92, 10.75], [6.49, 4.48, 11.46], [3.44, 4.55, 11.99], [3.75, 1.12, 12.85], [0.7, 1.18, 13.37], [6.2, 3.73, 14.09], [3.6, 3.34, 14.34], [6.5, 5.64, 14.47], [8.14, 5.63, 15.56], [2.33, 1.08, 15.56], [3.97, 5.64, 16.64], [6.86, 3.34, 16.78], [4.26, 3.73, 17.02], [3.96, 1.18, 17.75], [0.92, 1.12, 18.26], [7.03, 4.55, 19.12], [3.96, 4.45, 19.69], [3.73, 1.92, 20.37], [6.85, 2.31, 20.57], [3.96, 0.01, 20.75], [8.46, 5.64, 21.89], [5.59, 4.58, 21.82], [1.44, 0.07, 22.93], [4.32, 2.19, 23.2], [1.79, 1.96, 23.06], [7.22, 4.26, 23.9], [4.11, 4.45, 24.34], [4.12, 4.45, 49.23], [1.22, 1.94, 49.21], [2.67, 3.2, 48.93], [1.22, 0.35, 48.25], [2.67, 0.34, 47.12], [5.57, 3.23, 47.03], [7.02, 3.19, 45.95], [5.57, 0.43, 45.15], [1.22, 1.64, 45.01], [4.12, 4.73, 44.93], [2.67, 0.23, 43.07], [2.67, 3.28, 42.96], [4.12, 4.5, 42.89], [2.67, 1.74, 41.99], [1.22, 1.72, 40.89], [4.12, 4.64, 40.93], [5.57, 4.62, 39.83], [1.22, 1.86, 38.93], [2.67, 3.08, 38.86], [2.67, 0.47, 38.75], [1.22, 1.65, 36.88], [4.12, 4.7, 36.77], [2.67, 0.26, 36.7], [7.02, 3.16, 35.8], [2.67, 3.14, 34.69], [2.67, 0.4, 34.74], [1.22, 0.38, 33.63], [2.67, 3.28, 32.73], [4.12, 4.51, 32.66], [1.22, 1.89, 32.55], [2.69, 3.05, 30.68], [5.59, 0.46, 30.6], [1.22, 1.7, 30.5], [5.5, 4.58, 29.67], [4.12, 4.55, 28.47], [1.22, 1.78, 28.5], [2.67, 1.76, 27.4], [4.13, 4.6, 26.24], [2.74, 0.21, 26.37], [5.65, 3.29, 26.35], [7.02, 4.45, 49.23], [4.12, 1.94, 49.21], [5.57, 3.2, 48.93], [4.12, 0.35, 48.25], [5.57, 0.34, 47.12], [2.67, 3.23, 47.03], [4.12, 3.19, 45.95], [2.67, 0.43, 45.15], [4.12, 1.64, 45.01], [7.02, 4.73, 44.93], [5.57, 0.23, 43.07], [5.57, 3.28, 42.96], [7.02, 4.5, 42.89], [5.57, 1.74, 41.99], [4.12, 1.72, 40.89], [7.02, 4.64, 40.93], [2.67, 4.62, 39.83], [4.12, 1.86, 38.93], [5.57, 3.08, 38.86], [5.57, 0.47, 38.75], [4.12, 1.65, 36.88], [7.02, 4.7, 36.77], [5.57, 0.26, 36.7], [4.12, 3.16, 35.8], [5.57, 3.14, 34.69], [5.57, 0.4, 34.74], [4.12, 0.38, 33.63], [5.57, 3.28, 32.73], [7.02, 4.51, 32.66], [4.12, 1.89, 32.55], [5.56, 3.05, 30.68], [2.65, 0.47, 30.6], [4.12, 1.66, 30.51], [2.75, 4.58, 29.66], [7.02, 4.54, 28.69], [4.13, 1.74, 28.5], [5.58, 1.76, 27.39], [7.02, 4.6, 26.88], [5.5, 0.22, 26.34], [2.61, 3.31, 26.38]], "relaxed_positions_A": [[6.51, 4.36, 6.77], [3.18, 4.28, 7.09], [2.92, 1.95, 7.94], [6.13, 2.32, 8.15], [3.25, 0.02, 8.1], [7.81, 5.61, 9.23], [4.86, 4.57, 9.26], [3.6, 5.65, 10.35], [3.59, 2.31, 10.53], [6.76, 1.92, 10.75], [6.49, 4.48, 11.46], [3.44, 4.55, 11.99], [3.75, 1.12, 12.85], [0.7, 1.18, 13.37], [6.2, 3.73, 14.09], [3.6, 3.34, 14.34], [6.5, 5.64, 14.47], [8.14, 5.63, 15.56], [2.33, 1.08, 15.56], [3.97, 5.64, 16.64], [6.86, 3.34, 16.78], [4.26, 3.73, 17.02], [3.96, 1.18, 17.75], [0.92, 1.12, 18.26], [7.03, 4.55, 19.12], [3.96, 4.47, 19.66], [3.73, 1.93, 20.38], [6.85, 2.31, 20.55], [3.95, 0.01, 20.74], [8.44, 5.64, 21.9], [5.58, 4.57, 21.82], [1.43, 0.08, 22.93], [4.32, 2.22, 23.11], [1.78, 1.97, 23.06], [7.21, 4.26, 23.9], [4.11, 4.46, 24.35], [4.13, 4.45, 49.24], [1.23, 1.94, 49.22], [2.68, 3.2, 48.95], [1.23, 0.36, 48.26], [2.68, 0.35, 47.14], [5.58, 3.23, 47.04], [7.03, 3.19, 45.96], [5.58, 0.43, 45.16], [1.23, 1.65, 45.03], [4.13, 4.73, 44.95], [2.68, 0.23, 43.09], [2.68, 3.28, 42.98], [4.13, 4.5, 42.91], [2.68, 1.74, 42.01], [1.23, 1.72, 40.9], [4.13, 4.65, 40.95], [5.58, 4.62, 39.84], [1.23, 1.86, 38.94], [2.68, 3.09, 38.87], [2.68, 0.47, 38.76], [1.23, 1.65, 36.89], [4.13, 4.7, 36.78], [2.68, 0.26, 36.71], [7.03, 3.16, 35.81], [2.68, 3.14, 34.71], [2.68, 0.4, 34.75], [1.23, 0.38, 33.65], [2.68, 3.28, 32.75], [4.13, 4.51, 32.68], [1.23, 1.89, 32.57], [2.69, 3.05, 30.7], [5.6, 0.47, 30.61], [1.23, 1.7, 30.5], [5.51, 4.59, 29.67], [4.14, 4.56, 28.49], [1.23, 1.78, 28.53], [2.68, 1.76, 27.41], [4.14, 4.6, 26.23], [2.74, 0.21, 26.4], [5.66, 3.3, 26.37], [7.03, 4.45, 49.24], [4.13, 1.94, 49.22], [5.58, 3.2, 48.95], [4.13, 0.36, 48.26], [5.58, 0.35, 47.14], [2.68, 3.23, 47.04], [4.13, 3.19, 45.96], [2.68, 0.43, 45.16], [4.13, 1.65, 45.03], [7.03, 4.73, 44.95], [5.58, 0.23, 43.09], [5.58, 3.28, 42.98], [7.03, 4.5, 42.91], [5.58, 1.74, 42.01], [4.13, 1.72, 40.9], [7.03, 4.65, 40.95], [2.68, 4.62, 39.84], [4.13, 1.86, 38.94], [5.58, 3.09, 38.87], [5.58, 0.47, 38.76], [4.13, 1.65, 36.89], [7.03, 4.7, 36.78], [5.58, 0.26, 36.71], [4.13, 3.16, 35.81], [5.58, 3.14, 34.71], [5.58, 0.4, 34.75], [4.13, 0.38, 33.65], [5.58, 3.28, 32.75], [7.03, 4.51, 32.68], [4.13, 1.89, 32.57], [5.57, 3.05, 30.7], [2.67, 0.47, 30.61], [4.13, 1.67, 30.51], [2.76, 4.59, 29.67], [7.03, 4.55, 28.7], [4.13, 1.75, 28.52], [5.58, 1.76, 27.41], [7.03, 4.61, 26.9], [5.51, 0.22, 26.37], [2.62, 3.32, 26.4]], "largest_force_eV_per_A": 0.055}, "run_times": ["structure search with the learned potential PET-MAD and D3 (116 atoms): 505 s on 16 vCPUs (AMD EPYC).", "r²SCAN+rVV10 potentials and edges of a bulk crystal in our DFT code, 2 runs (10 to 24 atoms): 6 to 14 s each on 16 vCPUs (AMD EPYC).", "HSE06 band edges of a bulk crystal in our DFT code (24 atoms): 9 s on 60 vCPUs (AMD EPYC).", "HSE06 band edges of a bulk crystal in our DFT code (10 atoms): 10 s on 16 vCPUs (AMD EPYC).", "r²SCAN+rVV10 relaxation of a slab in our DFT code, 3 runs (36 to 116 atoms): 50 to 864 s each on 16 vCPUs (AMD EPYC, Intel Xeon).", "r²SCAN+rVV10 single point of a slab in our DFT code, 3 runs (36 to 116 atoms): 37 to 85 s each on 16 vCPUs (AMD EPYC, Intel Xeon)."]}